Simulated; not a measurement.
{"fragment": "WO", "formula": "WO", "covered_by": "O*, about 14.5 a nm²", "face": "tetragonal WSi₂(112)", "about": "Part of a network of reactions for the thermal atomic layer deposition of WSi2 on itself. The slab was cut from the crystal at rev-vdW-DF2's lattice (a = 3.226, c = 7.858 Å), and is 8.4 Å thick, with its lowest 57% of atoms held and Si outermost. In rev-vdW-DF2 it had the lowest surface energy of 19 endings of 9 low-index faces that aren't polar, each in its smallest cell, at chemical potentials midway between those of the film's equilibria with its two neighbouring solids. In rev-vdW-DF2's tests of this slab with Cl, CO and an adatom, a finer k-mesh than the energies' moved an energy of adsorption by up to 0.005 eV (0.3%), a wider cell (where the site was the same) by 0.04 eV (2.4%), and more held layers by 0.09 eV (5.5%), where the percentages are of those energies' mean size. Its outer atoms shift off their symmetric places, in patterns that lie within 0.02 eV a cell of one another. The film is taken to be this form of the crystal, though it may grow in another, or be amorphous.", "method": "Plane-wave PAW DFT. rev-vdW-DF2 made the structures and vibrations, from starts that learned potentials proposed, and r²SCAN+rVV10, optB88-vdW and RPBE are single points on those structures. optB88-vdW is close kin to rev-vdW-DF2, so their agreement shows little. RPBE has no dispersion, so it binds large fragments too weakly, to the slab and to each other. A star marks what is adsorbed. Energies are electronic, with no zero-point energy unless they say so. PET-MAD ran with D3 dispersion.", "no_result": "In DFT no start left it on the surface with the layer and the slab whole, and with no bond to a spectator that would count here as another species. That doesn't show that it can't bind.", "run_times": ["a search for a fragment's layers with the learned potential PET-MAD (113 atoms): 4,256 s on 16 vCPUs (AMD EPYC).", "anneals by molecular dynamics, and relaxations with a learned potential, and not DFT (102 atoms): 132 s on one shared H100.", "relaxations with a learned potential, and not DFT, 2 runs (102 to 104 atoms): 1 to 3 s each on one shared H100.", "rev-vdW-DF2 relaxation of a slab, 4 runs (102 to 104 atoms): 80 to 370 s each on 16 vCPUs (AMD EPYC, Intel Xeon).", "rev-vdW-DF2 single point on a slab, with a search for lower electronic states, 2 runs (102 atoms): 31 to 380 s each on 16 vCPUs (AMD EPYC).", "a search for a fragment's poses with the learned potential PET-MAD (86 atoms): 164 s on 16 vCPUs (AMD EPYC).", "a search for a fragment's poses among spectators with the learned potential PET-MAD (104 atoms): 1,452 s on 16 vCPUs (AMD EPYC).", "r²SCAN+rVV10 single point on a slab, with a search for lower electronic states (102 atoms): 143 s on 16 vCPUs (AMD EPYC).", "optB88-vdW single point on a slab, with a search for lower electronic states (102 atoms): 57 s on 16 vCPUs (AMD EPYC).", "RPBE single point on a slab, with a search for lower electronic states (102 atoms): 41 s on 16 vCPUs (AMD EPYC)."]}